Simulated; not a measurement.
{"property": "how strain changes a point defect's energies", "host": "wurtzite ZnO", "formula": "ZnO", "defect": "Ag on a site of Zn paired with In on a site of Zn", "symbol": "Ag_Zn–In_Zn", "method": "Plane-wave PAW DFT, in a supercell of 300 sites with one k-point at Γ, Gaussian smearing of 0.01 eV and no symmetry, at 0 K and without vibrations, dispersion or spin–orbit coupling. Each charge starts from its own lowest site, structure and spin, which a search of many sites, rebonded shapes and random moves had found in r²SCAN and HSE06, without strain and with an older build. HSE06 relaxed the atoms to 0.005 eV/Å without strain, and to 0.01 at each strain of the series. DD-r²SCAN and r²SCAN each moved the atoms again, without strain. Each method has its own lattice and elastic constants, and its cutoff's middle is 510 eV in HSE06, 570 eV in DD-r²SCAN and 570 eV in r²SCAN. DD-r²SCAN is a dielectric-dependent global hybrid on r²SCAN, whose 23.1% of exact exchange is the inverse of r²SCAN's optical permittivity. Each relaxed cell was searched for lower electronic states, with an open shell's net spin held. A strained one starts from the unstrained structure and magnetic order, so another form may come lower under strain. Dipoles come from the stress less the perfect supercell's, averaged over the defect's own symmetry. Charged formation energies have Kumagai and Oba's correction, with r²SCAN's static permittivity and its slope in the strain. Their dipoles take the band edge's own slope, in place of the program's estimated offset.", "known_error": "Against measurements, and as a share of their mean size, HSE06 missed the volumes of 12 dopants in Si, Ge, GaAs and diamond by 20% on average, the pressure shifts of 16 levels in Si, Ge, GaAs and InP by 19%, and the traceless dipoles of 6 defects in Si and diamond by 26%, with every clear sign right. Most of those levels' shifts are largely the band's own. No other host was checked, and so no oxide or nitride.", "definitions": "Strain and stress are positive in tension. The conventional cell's a lies along x and its b in the plane of x and y, and tensors are listed as xx, yy, zz, yz, xz and xy. The elastic dipole is minus the formation energy's slope in the strain, with the atoms' chemical potentials fixed. The relaxation volume is that energy's slope in the pressure, where 1 Å³ is 6.24 meV/GPa. It's the crystal's change of volume at a fixed number of sites. An atom's listed neighbours are only its nearest, and may leave out bonds that are over about a tenth longer. A charged defect's values depend on where its electrons go, and have the Fermi level tied to the valence band's top unless they name the conduction band. Where a strain splits either edge, dipoles and slopes take its mean, while the series takes the highest valence state and the lowest conduction one. Under biaxial strain the crystal is a film on the named plane with a free face, and under uniaxial stress a bar along the named direction with free sides, both by linear elasticity. Slopes are for the printed orientation under each equivalent plane or direction. The series takes at each sign the one that lowers the energy most, as if the defect could turn. Each charge is oriented and turned by itself, so the difference of two charges' printed slopes needn't be a level's. The values hold only for the printed form and its copies under the host's symmetry. Any form on an unlike site or along an unlike bond (basal instead of along c, or the reverse) wasn't strained, though it can lie close in energy and have slopes of the other sign.", "notes": [], "host_crystal": {"space_group": "P6_3mc", "a_b_c_Å": {"HSE06": [3.249, 3.249, 5.221], "DD-r²SCAN": [3.226, 3.226, 5.176], "r²SCAN": [3.236, 3.236, 5.211]}, "volume_per_atom_Å3": {"HSE06": 11.94, "DD-r²SCAN": 11.66, "r²SCAN": 11.81}, "bulk_modulus_GPa": {"HSE06": 145, "DD-r²SCAN": 158, "r²SCAN": 150}, "elastic_constants_in_HSE06_GPa": {"C11": 213, "C12": 121, "C13": 105, "C33": 219, "C44": 43, "C66": 46}, "band_gap_eV": {"HSE06": 2.52, "DD-r²SCAN": 3.41, "r²SCAN": 1.26}, "gap_under_pressure_meV_per_GPa": {"HSE06": 16.1, "DD-r²SCAN": 15.4, "r²SCAN": 10.3}, "dipole_to_add_per_unit_charge_for_the_conduction_band_in_HSE06_eV": [1.6, 1.6, 3.6, 0.0, 0.0, 0.0]}, "states": [{"charge": 1, "net_spin_μB": 1, "structure_in_HSE06": {"point_group_within_0.04_Å": "1", "in_words": "One Ag has 3 O at 2.07 to 2.19 Å and 1 O at 2.39 Å, and lies 0.39 Å from a site of Zn, which in the perfect crystal has 4 neighbours at a mean 1.98 Å. One In has 4 O at 2.02 to 2.07 Å, and lies on a site of Zn, which in the perfect crystal has 4 neighbours at a mean 1.98 Å. The largest moments, in μB, are 0.44 on Ag, 0.18 on O, 0.15 on O and 0.13 on O.", "nearest_atoms_Å": ["Ag 0.96 1.50 -0.05", "In -0.96 -1.50 0.05", "O -1.08 0.40 -0.63", "O 0.71 -2.52 -0.56", "O -2.66 -2.50 -0.56", "O 0.58 3.46 -0.57", "O -0.96 -1.50 2.12", "O 2.47 0.16 -0.56", "O 0.70 1.32 2.12"]}, "Bader_charges_and_volumes_in_HSE06": "Ag +0.91 e and 16.7 Å³; In +1.86 e and 13.8 Å³; the perfect host's O -1.31 e and 13.4 Å³; the perfect host's Zn +1.31 e and 10.4 Å³", "elastic_dipole_eV": {"HSE06": [14.3, 16.1, 9.9, 0.4, 0.4, -2.1], "DD-r²SCAN": [15.2, 17.1, 10.5, 0.4, 0.3, -2.3], "r²SCAN": [14.8, 16.5, 11.5, 0.3, 0.3, -2.1]}, "relaxation_volume_Å3": {"HSE06": 14.7, "DD-r²SCAN": 14.3, "r²SCAN": 15.2}, "relaxation_volume_with_the_Fermi_level_at_the_conduction_band_Å3": {"HSE06": 17.3, "DD-r²SCAN": 16.8, "r²SCAN": 16.8}, "slopes_of_the_formation_energy": {"meV_per_%_of_biaxial_strain": {"(0 0 1)": {"HSE06": -210, "DD-r²SCAN": -215, "r²SCAN": -197}}, "meV_per_%_of_strain_under_uniaxial_stress": {"[1 0 0]": {"HSE06": -46, "DD-r²SCAN": -45, "r²SCAN": -39}, "[1 1 0]": {"HSE06": -40, "DD-r²SCAN": -37, "r²SCAN": -32}, "[0 1 0]": {"HSE06": -92, "DD-r²SCAN": -94, "r²SCAN": -84}}}}, {"charge": 0, "net_spin_μB": 0, "structure_in_HSE06": {"point_group_within_0.1_Å": "m", "in_words": "One In has 4 O at 2.02 to 2.06 Å, and lies on a site of Zn, which in the perfect crystal has 4 neighbours at a mean 1.98 Å. One Ag has 4 O at 2.26 to 2.38 Å, and lies 0.18 Å from a site of Zn, which in the perfect crystal has 4 neighbours at a mean 1.98 Å. The host's other largest moves are O by 0.41 Å.", "nearest_atoms_Å": ["In 0.00 -0.99 -1.39", "Ag 0.00 0.99 1.39", "O 0.00 -1.27 0.61", "O 0.00 0.96 -2.04", "O 1.70 -1.97 -2.03", "O -1.69 -1.97 -2.03", "O 0.00 0.86 3.65", "O 1.86 1.94 0.51", "O -1.86 1.94 0.51"]}, "Bader_charges_and_volumes_in_HSE06": "In +1.86 e and 13.7 Å³; Ag +0.56 e and 18.9 Å³", "elastic_dipole_eV": {"HSE06": [14.1, 13.8, 12.5, -0.5, 0.0, 0.0], "DD-r²SCAN": [15.0, 14.8, 13.1, -0.5, 0.0, 0.0], "r²SCAN": [14.3, 14.0, 12.9, -0.6, 0.0, 0.0]}, "relaxation_volume_Å3": {"HSE06": 14.9, "DD-r²SCAN": 14.4, "r²SCAN": 14.6}, "slopes_of_the_formation_energy": {"meV_per_%_of_biaxial_strain": {"(0 0 1)": {"HSE06": -160, "DD-r²SCAN": -163, "r²SCAN": -152}}, "meV_per_%_of_strain_under_uniaxial_stress": {"[1 0 0]": {"HSE06": -47, "DD-r²SCAN": -46, "r²SCAN": -42}, "[1 1 0], [0 1 0]": {"HSE06": -44, "DD-r²SCAN": -44, "r²SCAN": -39}}}}], "levels": [{"transition": "(+1/0)", "notes": ["These charges' lowest forms are different centres, on unlike sites, along unlike axes or with their parts exchanged. So this level and its shifts hold only if the defect can move from one to the other."], "above_the_valence_band_eV": {"HSE06": 0.77, "DD-r²SCAN": 1.14, "r²SCAN": 0.14}, "growth_of_its_distance_from_the_valence_band_meV_per_GPa": {"HSE06": 1, "DD-r²SCAN": 1, "r²SCAN": -4}, "growth_of_its_distance_from_the_conduction_band_meV_per_GPa": {"HSE06": 15, "DD-r²SCAN": 15, "r²SCAN": 14}}], "agreement_of_the_methods": "Each of the defect's volumes and slopes has 3 methods. Of the 11 that aren't close to zero, they agree on every sign, and their range is a median 9% of the largest size.", "series_in_HSE06": {"hydrostatic_pressure": {"volume_change_%": [-1.5, 0.0, 1.5], "pressure_GPa": [2.25, 0.0, -2.1], "band_gap_eV": [2.559, 2.524, 2.489], "charge_+1": {"change_in_formation_energy_meV": [202, 0, -197], "the_same_at_the_conduction_band_meV": [237, 0, -232], "mean_distance_from_Ag_to_its_3_nearest_O_Å": [2.104, 2.112, 2.121], "mean_distance_from_In_to_its_4_nearest_O_Å": [2.043, 2.049, 2.055]}, "charge_0": {"change_in_formation_energy_meV": [204, 0, -199], "mean_distance_from_In_to_its_4_nearest_O_Å": [2.042, 2.049, 2.055], "mean_distance_from_Ag_to_its_4_nearest_O_Å": [2.283, 2.295, 2.307]}, "(+1/0)_between_different_centres_above_the_valence_band_eV": [0.777, 0.775, 0.773]}, "biaxial_strain_on_(0 0 1)": {"strain_%": [-2.0, -1.0, 0.0, 1.0, 2.0], "stress_GPa": [-4.88, -2.39, 0.0, 2.27, 4.43], "volume_change_per_unit_strain": 1.04, "band_gap_eV": [2.508, 2.519, 2.524, 2.523, 2.516], "rise_of_the_valence_top_beyond_its_mean_slope_meV": [2, 1, 0, 1, 3], "charge_+1": {"change_in_formation_energy_meV": [405, 206, 0, -213, -433], "the_same_at_the_conduction_band_meV": [389, 201, 0, -214, -441], "mean_distance_from_Ag_to_its_3_nearest_O_Å": [2.108, 2.11, 2.112, 2.116, 2.121], "mean_distance_from_In_to_its_4_nearest_O_Å": [2.041, 2.044, 2.049, 2.054, 2.059]}, "charge_0": {"change_in_formation_energy_meV": [292, 154, 0, -165, -339], "mean_distance_from_In_to_its_4_nearest_O_Å": [2.038, 2.043, 2.049, 2.055, 2.062], "mean_distance_from_Ag_to_its_4_nearest_O_Å": [2.275, 2.285, 2.295, 2.306, 2.318]}, "(+1/0)_between_different_centres_above_the_valence_band_eV": [0.662, 0.722, 0.775, 0.823, 0.869]}, "uniaxial_stress_along_[1 0 0]_unless_another_is_named": {"strain_%": [-1.0, 0.0, 1.0], "stress_GPa": [-1.33, 0.0, 1.3], "volume_change_per_unit_strain": 0.29, "band_gap_eV": [2.506, 2.524, 2.507], "rise_of_the_valence_top_beyond_its_mean_slope_meV": [17, 0, 16], "charge_+1": {"direction": ["[1 1 0]", null, "[0 1 0]"], "change_in_formation_energy_meV": [54, 0, -76], "the_same_at_the_conduction_band_meV": [36, 0, -93], "mean_distance_from_Ag_to_its_3_nearest_O_Å": [2.112, 2.112, 2.113], "mean_distance_from_In_to_its_4_nearest_O_Å": [2.048, 2.049, 2.051]}, "charge_0": {"direction": ["[1 1 0]", null, "[1 0 0]"], "change_in_formation_energy_meV": [42, 0, -49], "mean_distance_from_In_to_its_4_nearest_O_Å": [2.047, 2.049, 2.051], "mean_distance_from_Ag_to_its_4_nearest_O_Å": [2.292, 2.295, 2.298]}, "(+1/0)_between_different_centres_above_the_valence_band_eV": [0.762, 0.775, 0.802]}}, "run_times": ["HSE06 relaxation and search for lower states of the perfect supercell, in the DFT code (300 atoms): 42 s on one H200.", "HSE06 relaxation and search for lower states, in the DFT code, 2 runs (300 atoms): 63 s each on one H100.", "HSE06 relaxations and searches for lower states under strain of the perfect supercell, in the DFT code, 5 runs (300 atoms): 83 to 149 s each on one H200.", "HSE06 relaxations and searches for lower states under strain, in the DFT code, 2 runs (300 atoms): 399 to 404 s each on one H100.", "DD-r²SCAN relaxation and search for lower states of the perfect supercell, in the DFT code (300 atoms): 66 s on one H200.", "DD-r²SCAN relaxation and search for lower states, in the DFT code, 2 runs (300 atoms): 82 to 86 s each on one H100.", "r²SCAN relaxation and search for lower states of the perfect supercell, in the DFT code (300 atoms): 86 s on 32 vCPUs (AMD EPYC).", "r²SCAN relaxation and search for lower states, in the DFT code, 2 runs (300 atoms): 294 to 317 s each on 32 vCPUs (AMD EPYC 9755)."]}